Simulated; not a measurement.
{"title": "Diffusion of Ga through Ta₄N₅, as an interstitial", "series": ["Ga in conducting nitrides, between the sites", "Guests in Ta₄N₅, between the sites"], "method": "Plane-wave PAW DFT in our DFT code, in a neutral periodic cell of the ideal crystal, of fixed size, at 0 K, with no zero-point energy or spin–orbit coupling. The learned potentials PET-MAD-S 1.6 and PET-OMat-S 1.0 proposed starting structures, and give none of the values. r²SCAN relaxed them with quicker settings: a 2×2×2 k-mesh, a smearing of 0.2 eV, coarser grids, larger cores for a host's late metals, and plane waves that fade out around 390 eV. r²SCAN's energies are single points at those structures, on a 5×5×5 mesh (interpolated from a coarser one) with that cutoff at 510 eV and a search for lower electronic and magnetic states, and are extrapolated from a smearing of 0.1 eV to none. PBEsol, RPBE and optB86b-vdW gave single points on the coarse mesh, with spin only where r²SCAN has moments and with those structures stretched to each one's own lattice, and take r²SCAN's correction for the mesh. Tantalum has 13 valence electrons.", "search": "As the barrier was high, each potential first led a narrow search of its own. Since a low form had been set aside, a wider search let a displaced atom go about 6.2 Å from the guest, in place of 4.7. That one is kept, and with the quicker settings its highest saddle lay 0.62 eV lower in r²SCAN. In it the potential found 42 forms and tried 146 paths between them. Over all the searches, r²SCAN made 84 relaxations, screened the saddles that could matter by single points, and made 56 climbing-image elastic bands, from bent starts. No saddle's vibrations were calculated. The search lets the guest push out a host atom that stays near, but adds no other defect to the ideal crystal. This is diffusion through the perfect lattice, while in a real film grain boundaries are often much faster.", "definitions": "The migration barrier is the highest saddle of the lowest path found on which the guest can travel without end, over the defect's lowest form. The highest saddle over the guest's own element is the solution energy plus the barrier. The guest comes from orthorhombic (α) Ga. A relaxation volume is by how much the defect would swell the crystal at a fixed shape (which the bulk modulus also assumes), and directions are on the conventional cell's three axes.", "known_errors": "Interstitials' barriers in compounds haven't been checked against measurements. In tests, a final mesh 1.6 times as dense moved 9 barriers by 0.01 eV on average (0.4% of their size, and 0.03 eV at most), and 21 vacancies' formation energies by 0.03 eV on average (1.4% of their size, and 0.13 eV at most). Cells of twice the size moved 14 barriers by 0.09 eV on average (3.0% of their size, and 0.39 eV at most), and 12 vacancies' formation energies by 0.07 eV on average (2.3% of their size, and 0.29 eV at most). VASP in our DFT code's place moved 7 barriers by 0.01 eV on average (0.3% of their size, and 0.02 eV at most), and 4 vacancies' formation energies by 0.01 eV on average (0.3% of their size, and 0.02 eV at most). The search can miss a lower path or form. Of 53 routes that a test searched again, twice as hard and with other potentials, 4 ended with a saddle or a resting form over 0.1 eV lower, and 2 with one that much higher, by up to 23% of the barrier. ", "host": {"name": "Ta₄N₅", "structure": "rock salt with ordered vacancies on a fifth of the metal sites", "space_group": "I4/m (87)", "r²SCAN lattice constants, Å": [6.864, 6.864, 4.267], "r²SCAN bulk modulus, GPa": 311, "supercell": "135 sites, at least 12.6 Å from their images", "formation energy, eV per atom": {"r²SCAN": -1.26, "PBEsol": -1.26, "RPBE": -0.89, "optB86b-vdW": -1.26}, "r²SCAN mean Bader charges, e": {"Ta": 2.19, "N": -1.75}, "r²SCAN chemical potentials, in eV from the pure elements'": {"Ta-rich": {"Ta": 0.0, "N": -2.27}, "N-rich (where Ta vacancies cost nothing)": {"Ta": -1.96, "N": -0.7}}}, "values": {"migration barrier, eV": {"r²SCAN": 3.88, "PBEsol": 4.29, "RPBE": 3.71, "optB86b-vdW": 3.99}, "solution energy, eV": {"r²SCAN": 3.12, "PBEsol": 2.81, "RPBE": 3.39, "optB86b-vdW": 2.95}, "highest saddle over the guest's own element, eV": {"r²SCAN": 7.0, "PBEsol": 7.11, "RPBE": 7.1, "optB86b-vdW": 6.95}, "directions": "That barrier is for travel along [0 0 1] or any equivalent.", "migration barrier in all three dimensions (an upper bound), eV": {"r²SCAN": 4.55, "PBEsol": 5.07, "RPBE": 4.43, "optB86b-vdW": 4.82}, "agreement": "r²SCAN, PBEsol, RPBE and optB86b-vdW put the migration barrier from 3.71 to 4.29 eV, a spread of 15% of r²SCAN's value."}, "rates": {"about": "Each is log₁₀ of a rate in s⁻¹, as ν exp(−E/kT) with that functional's energy. ν is 4.9 THz, the frequency in a sine-shaped well of the limiting hop's r²SCAN height, length and mass. That leaves out the entropy and the number of equivalent hops, which can add two or more decades, and an error of 0.1 eV is 0.75 decades at 400 °C.", "one interstitial's passages over the highest saddle": {"100 °C": {"r²SCAN": -39.7, "PBEsol": -45.3, "RPBE": -37.5, "optB86b-vdW": -41.2}, "400 °C": {"r²SCAN": -16.3, "PBEsol": -19.4, "RPBE": -15.1, "optB86b-vdW": -17.2}, "800 °C": {"r²SCAN": -5.5, "PBEsol": -7.5, "RPBE": -4.8, "optB86b-vdW": -6.1}}}, "the lowest form, in r²SCAN": {"form": "The guest lies off the sites, 2.13 Å from the nearest.", "guest's nearest atoms' distances, Å": {"N": [2.08, 2.08, 2.08, 2.08, 2.09, 2.09]}, "guest's Bader charge, e": 1.72, "guest's Bader volume, Å³": 7.2, "guest's moment, μB": 0.0, "relaxation volume, Å³": 6.0, "atoms around the guest (x y z from it, Å)": "N -1.99 0.61 0.00; N 0.61 1.99 0.00; N -0.61 -1.99 0.00; N 1.99 -0.61 0.00; N 0.00 0.00 2.09; N 0.00 0.00 -2.09; Ta -1.99 0.77 2.23; Ta -0.77 -1.99 -2.23; Ta 0.77 1.99 2.23; Ta 1.99 -0.77 -2.23; Ta -0.77 -1.99 2.23; Ta -1.99 0.77 -2.23; Ta 1.99 -0.77 2.23; Ta 0.77 1.99 -2.23; Ta -1.55 2.78 0.00; Ta -2.78 -1.55 0.00; Ta 1.55 -2.78 0.00; Ta 2.78 1.55 0.00"}, "the highest saddle, in r²SCAN": {"on a hop in which": "an atom of Ta moves 1.81 Å", "guest's nearest atoms' distances, Å": {"N": [2.0, 2.08, 2.09, 2.12, 2.22, 2.23]}, "guest's Bader charge, e": 1.69, "guest's Bader volume, Å³": 7.6, "guest's moment, μB": 0.0, "relaxation volume, Å³": 11.3, "atoms around the guest (x y z from it, Å)": "N 1.90 -0.58 0.23; N 0.46 2.02 0.13; N -0.76 -1.93 0.21; N -0.08 -0.12 -2.11; N -0.16 0.06 2.21; N -2.12 0.66 0.12; Ta 0.58 1.96 -2.10; Ta -1.16 -2.02 -1.88; Ta 1.41 -2.69 0.18; Ta -2.10 0.79 -2.10; Ta 2.64 1.58 0.08; Ta 1.82 -0.67 2.41; Ta -0.94 -1.91 2.35; Ta 0.61 2.03 2.38; Ta -2.94 -1.45 0.20; Ta -1.70 2.83 0.13; Ta -2.16 0.82 2.36"}, "path": {"about": "Energies here are r²SCAN's with the quicker settings, over form A, which is the lowest with the final ones. These hops can be repeated without end, and each round advances the guest by 2.13 Å along [0 0 1] on average.", "forms": {"A": {"energy, eV": 0.0, "form": "The guest lies off the sites, 2.13 Å from the nearest."}, "B": {"energy, eV": 0.49, "form": "The guest is on a site of Ta, 0.12 Å from its centre. An atom of Ta (3.2 Å from the guest) lies off the sites, 2.18 Å from an atom of N."}, "C": {"energy, eV": 0.97, "form": "The guest lies off the sites, 2.02 Å from the nearest. Empty or shared site: Ta (2.8 Å from the guest). An atom of Ta (5.1 Å from the guest) lies off the sites, 2.15 Å from an atom of N."}, "D": {"energy, eV": 3.45, "form": "The guest lies off the sites, 2.02 Å from the nearest. Empty or shared sites: Ta (2.8 Å from the guest), Ta (5.1 Å from the guest). An atom of Ta (3.6 Å from the guest) lies off the sites, 1.91 Å from an atom of N. An atom of Ta (5.1 Å from the guest) lies off the sites, 2.16 Å from an atom of N."}, "E": {"energy, eV": 1.61, "form": "The guest lies off the sites, 2.04 Å from the nearest. Empty or shared sites: Ta (2.8 Å from the guest), Ta (5.1 Å from the guest). An atom of Ta (4.1 Å from the guest) lies off the sites, 1.98 Å from an atom of N. An atom of Ta (5.0 Å from the guest) lies off the sites, 2.04 Å from an atom of N."}, "F": {"energy, eV": 1.68, "form": "The guest is on a site of Ta, 0.08 Å from its centre. Empty or shared site: Ta (3.0 Å from the guest). An atom of Ta (3.0 Å from the guest) lies off the sites, 2.12 Å from an atom of N. An atom of Ta (3.1 Å from the guest) lies off the sites, 2.15 Å from an atom of N."}}, "hops": [{"from": "B", "to": "C", "in which": "the guest moves 2.81 Å", "top, eV": 2.37}, {"from": "C", "to": "D", "in which": "an atom of Ta moves 1.81 Å", "top, eV": 3.93}, {"from": "D", "to": "E", "in which": "an atom of Ta moves 1.56 Å", "top, eV": 3.71}, {"from": "E", "to": "F", "in which": "the guest moves 2.87 Å", "top, eV": 3.21}, {"from": "F", "to": "F", "in which": "the guest moves 2.97 Å", "top, eV": 3.15}, {"from": "F", "to": "E", "in which": "the guest moves 2.87 Å", "top, eV": 3.21}, {"from": "E", "to": "D", "in which": "an atom of Ta moves 1.56 Å", "top, eV": 3.71}, {"from": "D", "to": "C", "in which": "an atom of Ta moves 1.81 Å", "top, eV": 3.93}, {"from": "C", "to": "B", "in which": "the guest moves 2.81 Å", "top, eV": 2.37}]}, "run_times": ["r²SCAN relaxation of the perfect supercell, in our DFT code (135 atoms): 188 s on 16 vCPUs (AMD EPYC).", "r²SCAN single points at the full cutoff, on the fine mesh with a search for lower electronic states, and on the coarse mesh, in our DFT code (135 atoms): 647 s on 16 vCPUs (AMD EPYC).", "single points in PBEsol, RPBE, optB86b-vdW, in our DFT code (135 atoms): 196 s on 8 vCPUs (AMD EPYC).", "relaxations of a reference crystal or molecule in each functional, in our DFT code, 8 runs (1 to 9 atoms): 5 to 170 s each on 8 vCPUs (AMD EPYC).", "a search for forms and paths with the learned potential PET-MAD-S 1.6, which only proposes structures, 2 runs (136 atoms): 3,105 to 3,925 s each on 8 vCPUs (AMD EPYC, Intel Xeon).", "a stretch of the search for the lowest path, which is many r²SCAN relaxations and elastic bands, in our DFT code, 3 runs (136 atoms): 310 to 887 s each on one H100.", "a search for forms and paths with the learned potential PET-OMat-S 1.0, which only proposes structures (136 atoms): 2,577 s on 8 vCPUs (AMD EPYC).", "r²SCAN single points at the full cutoff, on the fine mesh with a search for lower electronic states, and on the coarse mesh, in our DFT code, 4 runs (136 atoms): 41 to 53 s each on one H100.", "single points in PBEsol, RPBE, optB86b-vdW, in our DFT code (136 atoms): 25 s on one H100."]}